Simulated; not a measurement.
{"series": "Selective deposition: each precursor on a layer of HBpin [pinacolborane] on amorphous HfO₂ with 6.7 OH per nm²", "what_changes": "the precursor", "about": "These values are gathered from the members' own records, and the series may have further members that aren't given here. A pair of members is compared in the methods that have both. The methods disagree on it if two put it in opposite orders, each by more than any stated margin, and it's otherwise too close to tell if one is within that margin. Signs are counted likewise. A percentage is null where the mean size is within the margin. Agreement between methods doesn't show that they're right.", "quantities": [{"quantity": "the whole precursor's adsorption energy on the full layer, in eV", "methods_and_checks": ["Plane-wave PAW DFT on slabs in the DFT code. Learned potentials proposed the structures, r²SCAN+rVV10 converged them, and any other method is a single point on those. Energies have no zero-point terms. Each member has the fastest of its searched reactions, by transition-state theory at 250 °C and 10 Pa, so the sort can change along the series. A product can fall back until its by-product leaves, or until a further step uses it up, which is assumed to take a second. An H atom that splits off an arriving molecule on a metal is assumed not to return. The layer is one packing in a small periodic cell, on an ideal slab, and a missing molecule repeats in every cell. A real layer has a range of gaps, and boundaries and dirt, and can spread aside to make room. A co-reactant can also change it, as by hydrolysing a silane's remaining ligands. So these numbers don't say whether a real film grows. No barrier in a layer has been checked against a measurement. Forty cases on layers were searched again, from another seed and with twice the effort. In r²SCAN+rVV10, 76 bound states moved by 0.06 eV on average (5% of the binding), and three were lower by 0.2 to 0.9 eV. 126 reactions' tops moved by 0.15 eV (13% of their mean distance from the gas's level): 12 were lower by 0.2 to 1.3 eV, and 14 higher by 0.2 to 1.0. So the fastest rate at 250 °C moved over a hundredfold on 17 of 75 faces. Both searches share their potentials and their rules for sites, and can miss the same path. These are calculated steps on ideal slabs, and no forecast of whether or where a film grows, even where the methods agree. A rule that we built on such steps called 22 of 50 published cases of selective deposition rightly (44%), where always saying “no selectivity” gets 25."], "members": [{"member": "HfCl₄ [hafnium tetrachloride]", "r²SCAN+rVV10": -0.44, "rev-vdW-DF2": -0.39, "optB88-vdW": -0.59, "HSE06-D3(BJ)": -0.52, "ωB97M-V": -0.5}]}, {"quantity": "the energy of the fastest reaction's top on the full layer, from the reactants, in eV", "methods_and_checks": ["Plane-wave PAW DFT on slabs in the DFT code. Learned potentials proposed the structures, r²SCAN+rVV10 converged them, and any other method is a single point on those. Energies have no zero-point terms. Each member has the fastest of its searched reactions, by transition-state theory at 250 °C and 10 Pa, so the sort can change along the series. A product can fall back until its by-product leaves, or until a further step uses it up, which is assumed to take a second. An H atom that splits off an arriving molecule on a metal is assumed not to return. The layer is one packing in a small periodic cell, on an ideal slab, and a missing molecule repeats in every cell. A real layer has a range of gaps, and boundaries and dirt, and can spread aside to make room. A co-reactant can also change it, as by hydrolysing a silane's remaining ligands. So these numbers don't say whether a real film grows. No barrier in a layer has been checked against a measurement. Forty cases on layers were searched again, from another seed and with twice the effort. In r²SCAN+rVV10, 76 bound states moved by 0.06 eV on average (5% of the binding), and three were lower by 0.2 to 0.9 eV. 126 reactions' tops moved by 0.15 eV (13% of their mean distance from the gas's level): 12 were lower by 0.2 to 1.3 eV, and 14 higher by 0.2 to 1.0. So the fastest rate at 250 °C moved over a hundredfold on 17 of 75 faces. Both searches share their potentials and their rules for sites, and can miss the same path. These are calculated steps on ideal slabs, and no forecast of whether or where a film grows, even where the methods agree. A rule that we built on such steps called 22 of 50 published cases of selective deposition rightly (44%), where always saying “no selectivity” gets 25."], "members": [{"member": "HfCl₄ [hafnium tetrachloride]", "note": "O–[C₆H₁₂BO₂]* + HfCl₄ → O–HfCl₃* + [C₆H₁₂BO₂]Cl, where the inhibitor's group is in square brackets. Somewhere on its path other bonds changed too, or an inhibitor was pushed up.", "rev-vdW-DF2": 1.18, "optB88-vdW": 0.97, "HSE06-D3(BJ)": 1.08, "ωB97M-V": 0.94}]}, {"quantity": "the whole precursor's adsorption energy on the layer with one molecule missing, in eV", "methods_and_checks": ["Plane-wave PAW DFT on slabs in the DFT code. Learned potentials proposed the structures, r²SCAN+rVV10 converged them, and any other method is a single point on those. Energies have no zero-point terms. Each member has the fastest of its searched reactions, by transition-state theory at 250 °C and 10 Pa, so the sort can change along the series. A product can fall back until its by-product leaves, or until a further step uses it up, which is assumed to take a second. An H atom that splits off an arriving molecule on a metal is assumed not to return. The layer is one packing in a small periodic cell, on an ideal slab, and a missing molecule repeats in every cell. A real layer has a range of gaps, and boundaries and dirt, and can spread aside to make room. A co-reactant can also change it, as by hydrolysing a silane's remaining ligands. So these numbers don't say whether a real film grows. No barrier in a layer has been checked against a measurement. Forty cases on layers were searched again, from another seed and with twice the effort. In r²SCAN+rVV10, 76 bound states moved by 0.06 eV on average (5% of the binding), and three were lower by 0.2 to 0.9 eV. 126 reactions' tops moved by 0.15 eV (13% of their mean distance from the gas's level): 12 were lower by 0.2 to 1.3 eV, and 14 higher by 0.2 to 1.0. So the fastest rate at 250 °C moved over a hundredfold on 17 of 75 faces. Both searches share their potentials and their rules for sites, and can miss the same path. These are calculated steps on ideal slabs, and no forecast of whether or where a film grows, even where the methods agree. A rule that we built on such steps called 22 of 50 published cases of selective deposition rightly (44%), where always saying “no selectivity” gets 25."], "members": [{"member": "HfCl₄ [hafnium tetrachloride]", "note": "It binds more strongly beyond a barrier to its entry.", "r²SCAN+rVV10": -0.59, "rev-vdW-DF2": -0.53, "optB88-vdW": -0.8, "HSE06-D3(BJ)": -0.76, "ωB97M-V": -0.66}]}, {"quantity": "the energy of the fastest reaction's top on the layer with one molecule missing, from the reactants, in eV", "methods_and_checks": ["Plane-wave PAW DFT on slabs in the DFT code. Learned potentials proposed the structures, r²SCAN+rVV10 converged them, and any other method is a single point on those. Energies have no zero-point terms. Each member has the fastest of its searched reactions, by transition-state theory at 250 °C and 10 Pa, so the sort can change along the series. A product can fall back until its by-product leaves, or until a further step uses it up, which is assumed to take a second. An H atom that splits off an arriving molecule on a metal is assumed not to return. The layer is one packing in a small periodic cell, on an ideal slab, and a missing molecule repeats in every cell. A real layer has a range of gaps, and boundaries and dirt, and can spread aside to make room. A co-reactant can also change it, as by hydrolysing a silane's remaining ligands. So these numbers don't say whether a real film grows. No barrier in a layer has been checked against a measurement. Forty cases on layers were searched again, from another seed and with twice the effort. In r²SCAN+rVV10, 76 bound states moved by 0.06 eV on average (5% of the binding), and three were lower by 0.2 to 0.9 eV. 126 reactions' tops moved by 0.15 eV (13% of their mean distance from the gas's level): 12 were lower by 0.2 to 1.3 eV, and 14 higher by 0.2 to 1.0. So the fastest rate at 250 °C moved over a hundredfold on 17 of 75 faces. Both searches share their potentials and their rules for sites, and can miss the same path. These are calculated steps on ideal slabs, and no forecast of whether or where a film grows, even where the methods agree. A rule that we built on such steps called 22 of 50 published cases of selective deposition rightly (44%), where always saying “no selectivity” gets 25."], "members": [{"member": "HfCl₄ [hafnium tetrachloride]", "note": "O–H* + HfCl₄ → O–HfCl₃* + HCl. Its top is a constrained structure, and no saddle. Somewhere on its path other bonds changed too, or an inhibitor was pushed up.", "r²SCAN+rVV10": -0.58, "rev-vdW-DF2": -0.25, "optB88-vdW": -0.62, "HSE06-D3(BJ)": -0.7, "ωB97M-V": -0.78}]}]}